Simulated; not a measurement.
{"property": "nucleation of a metal on a surface: a small cluster", "metal": "Ir", "atoms": 3, "substrate": "bare Si₀.₅Ge₀.₅(100), with buckled dimers (p(2×2))", "series": ["Ir clusters on bare Si₀.₅Ge₀.₅(100), with buckled dimers (p(2×2)), by the number of atoms", "Clusters of 3 atoms on bare Si₀.₅Ge₀.₅(100), with buckled dimers (p(2×2)), by the metal", "Clusters of 3 Ir atoms, by the substrate"], "slab": "The slab was cut from the bulk crystal, with 7 atomic layers and an H-capped back. The lowest 2 layers and their H are held. Its cell has 72 atoms. The alloy is one random arrangement, with each layer half Ge and every dimer Si–Ge, whereas Ge gathers at a real face.", "method": "Plane-wave PAW DFT in our DFT code, with a dipole correction, a 2×2 k-mesh shifted off Γ and 0.03 eV of Gaussian smearing, from which the energies are extrapolated to none. r²SCAN+rVV10 (cutoff 570 eV) chose the structures. PBEsol (510 eV) and rev-vdW-DF2 (510 eV) relaxed those again wherever they give a value, with no wider search. All are on r²SCAN+rVV10's lattice. In our DFT code each final energy had a search for lower electronic states with collinear spins, which doesn't try every magnetic order. There is no spin–orbit, zero-point or thermal term, and no vibrations were calculated. The free atom is in each method's lowest state, which needn't be the real atom's.", "search": "The learned potentials PET-MAD-S v1.6.0 and PET-OMat-S v1.0.0 (with D3) and a third one relaxed 530 random, grown and altered starts, and any that split or came within 4.3 Å of its periodic image was dropped. r²SCAN+rVV10 at 450 eV on a 1×1 k-mesh shifted off Γ began to relax 8 of their low structures, and went on with 2, of which 1 had the full settings. A potential also chose some of the relaxations' steps, but every structure here ends on DFT's own forces (at most 0.06 eV/Å, or 0.08 in the other relaxed methods).", "definitions": "On the learned potentials most of this metal's clusters break bonds of this surface, so flat and heaped ones aren't compared. The energies are of the lowest structure that was met by relaxing clusters onto the surface, and include any reaction, so the binding against free atoms is only a lower bound. A positive binding is a gain.", "known_errors": "This method missed our own marks against measurements. In r²SCAN+rVV10, dimers' binding on metals had a median error of 47% (0.09 eV; always guessing the measured median gives 34%), too strong in 6 of 14, with the right sign in 10 of 11 changes over 0.1 eV. Lone atoms' binding, nearly all on metals, had a median error of 26% (0.53 eV; always guessing the measured median gives 15%), too strong in 21 of 26, with the right sign in 48 of 62 changes over 0.1 eV. Whether the flat cluster of six is the lower gave the observed wetting in 50 of 59 pairs, and wrongly said 'wets' in 9 and 'does not wet' in 0, while guessing that metals alone are wetted gets 50. No nitride, silica or passivated face was among these. A search of twice the effort from another seed, on 5 random pairs of this sort, ended over 0.1 eV lower for 3 of 10 structures and as much higher for 1 (by at most 0.6 eV, or 4% of that one's binding against free atoms).", "doubts": ["Some of these results are doubtful; see the notes after them."], "energies_eV": {"energy per atom over the bulk metal": {"r²SCAN+rVV10": 0.23}, "binding per atom, against free atoms": {"r²SCAN+rVV10": 7.35}}, "changes_of_form": ["In PBEsol the lowest cluster fell apart.", "In rev-vdW-DF2 the lowest cluster fell apart."], "structures_in_r²SCAN+rVV10": {"surface_cell_ang": [[11.07, 0.0], [0.0, 11.07]], "lowest": {"shape": "planar", "distances_between_neighbours_ang": [3.0, 3.02], "each_atom's_nearest_in_the_slab_ang": ["Si 2.34, Ge 2.38, Si 2.39, Si 2.40", "Si 2.22, Si 2.33, Si 2.36, Si 2.40, Ge 2.41", "Si 2.22, Si 2.32, Ge 2.42, Ge 2.55"], "heights_over_the_clean_slab's_highest_atom_but_H_ang": [-0.47, -0.78, -0.25], "slab_bonds_parted": {"Ge–Si": 5, "Si–Si": 2}, "largest_move_of_a_slab_atom_but_H_ang": 2.7, "atoms'_Hirshfeld_moments_muB": [0.1, 0.0, 0.1], "moment_of_the_cell_muB": 1.0, "highest_filled_and_lowest_empty_level_on_the_mesh_from_the_vacuum_eV": [-4.78, -4.63], "binding_within_the_cluster_lifted_off_and_frozen_eV": 3.61, "binding_of_that_frozen_cluster_to_the_slab_eV": 18.43, "distance_to_its_periodic_image_ang": 7.6, "atoms_from_its_middle_ang": ["Ir 1.28 0.67 0.03", "Ir -1.58 1.50 -0.28", "Ir 0.30 -2.17 0.25"], "nearest_slab_atoms_ang": ["Si -1.11 -0.50 0.57", "Si 0.78 -0.90 -1.63", "Si 0.25 2.81 0.28", "Si -1.86 3.79 -0.80", "Ge 2.63 -1.20 0.60", "Si -0.74 0.66 -2.36", "Si 3.14 1.82 -0.98", "Ge -3.99 1.27 -0.24", "Ge 1.51 -4.25 -0.06", "Ge -1.72 -3.30 -0.86"]}}, "lone_adatom": {"in_r²SCAN+rVV10": {"each_atom's_nearest_in_the_slab_ang": ["Si 2.23, Si 2.42, Si 2.46, Si 2.47, Si 2.55"], "heights_over_the_clean_slab's_highest_atom_but_H_ang": [-1.88], "largest_move_of_a_slab_atom_but_H_ang": 0.24, "bader_charge_e": -1.48, "atoms'_Hirshfeld_moments_muB": [0.0], "moment_of_the_cell_muB": 0.0, "work_function_eV": 4.84}}, "free_atom's_unpaired_electrons": {"r²SCAN+rVV10": 3.0, "PBEsol": 3.0, "rev-vdW-DF2": 3.0, "HSE06+D3(BJ)": 3.0, "r²SCAN+rVV10 in VASP": 3.0}, "bulk_metal_cohesive_energy_eV": {"r²SCAN+rVV10": 7.58, "PBEsol": 8.38, "rev-vdW-DF2": 7.71}, "clean_slab_in_r²SCAN+rVV10": {"band_edges_from_the_vacuum_on_a_2x2_mesh_through_Gamma_eV": [-5.27, -4.82]}, "other_runs": "Those of the lone adatom, the clean slab and the other references are in this pair's record of two atoms, and each smaller cluster's in its own.", "notes_on_the_results": {"doubts": ["The lone adatom lies 1.9 Å below the slab's highest atom but H, and so in the surface or a hollow of it.", "Under the lowest cluster of 2, a slab atom over 4.5 Å away moved by 1.5 Å, so its energy may include a change of the surface itself.", "An atom of the lowest cluster of 2 lies 0.8 Å below the slab's highest atom but H, and so in the surface or a hollow of it.", "An atom of the lowest cluster lies 0.8 Å below the slab's highest atom but H, and so in the surface or a hollow of it.", "Where a surface reacts, a wider search often finds a lower lone adatom, and this one has had none. So no binding of a lone adatom, or against one, is given.", "On the learned potentials, bonds of the slab parted under 97% of the clusters of four that were let down on it. Such structures are many, so a lower one may well have been missed, for the lone adatom too.", "The program questioned the state or energy of the lone adatom in HSE06+D3(BJ) (dispersion_reference_change), the lowest cluster of 2 in HSE06+D3(BJ) (dispersion_reference_change) and the clean slab in HSE06+D3(BJ) (dispersion_reference_change)."]}, "run_times": ["relaxations with a learned potential, and not DFT, 2 runs (75 atoms): 17 to 21 s each on one shared H100.", "search for a cluster's structures on the learned potential PET-MAD-S v1.6.0 (75 atoms): 766 s on 8 vCPUs (AMD EPYC).", "search for a cluster's structures on the learned potential PET-OMat-S v1.0.0 (75 atoms): 509 s on 8 vCPUs (Intel Xeon).", "r²SCAN+rVV10 points of a first look at a cluster, in our DFT code, 5 runs (75 atoms): 113 to 383 s each on 8 vCPUs (AMD EPYC, AMD EPYC 9755, Intel Xeon).", "r²SCAN+rVV10 points of a first look at a cluster (first steps chosen on PET-MAD-S v1.6.0, corrected to them), in our DFT code, 2 runs (75 atoms): 254 to 326 s each on 8 vCPUs (Intel Xeon).", "r²SCAN+rVV10 points of a first look at a cluster (first steps chosen on PET-OMat-S v1.0.0, corrected to them), in our DFT code (75 atoms): 195 s on 8 vCPUs (AMD EPYC).", "r²SCAN+rVV10 points that relax a cluster (first steps chosen on PET-OMat-S v1.0.0, corrected to them), in our DFT code (75 atoms): 252 s on 8 vCPUs (Intel Xeon).", "r²SCAN+rVV10 points that relax a cluster, in our DFT code (75 atoms): 98 s on 8 vCPUs (AMD EPYC 9755).", "r²SCAN+rVV10 points that relax a cluster, with the search for lower states (first steps chosen on PET-OMat-S v1.0.0, corrected to them), in our DFT code (75 atoms): 907 s on 16 vCPUs (Intel Xeon).", "PBEsol points that relax a cluster, with the search for lower states (first steps chosen on PET-OMat-S v1.0.0, corrected to them), in our DFT code (75 atoms): 387 s on 16 vCPUs (Intel Xeon).", "rev-vdW-DF2 points that relax a cluster, with the search for lower states (first steps chosen on PET-OMat-S v1.0.0, corrected to them), in our DFT code (75 atoms): 419 s on 16 vCPUs (Intel Xeon).", "r²SCAN+rVV10 single points of a cluster lifted off its slab, with the search for lower states, in our DFT code (3 atoms): 1,941 s on 8 vCPUs (Intel Xeon)."]}